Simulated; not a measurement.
{"material": "amorphous Ge₁₄As₇S₆₀.₈Se₁₈.₂", "family": "chalcogenide glasses", "design": {"Ge": 14, "As": 7, "Sb": 0, "Si": 0, "Ga": 0, "chalcogens": {"S": 77, "Se": 23}}, "nominal_atomic_percent": {"Ge": 14, "As": 7, "S": 60.83, "Se": 18.17}, "method": "One small cell of this glass, which a learned potential quenched from the melt. r²SCAN-D3 in the DFT code relaxed the atoms without spin, in a cell whose volume the potential had set, and HSE06 was run on the result. A gap lies between a cell's highest filled and lowest empty levels at Γ. The gap without tail states leaves about four orbitals per hundred atoms out of each band. The formation energy is from the elements' crystals, with no correction. The quench is many orders of magnitude faster than any real melt's, and the glass has no hydrogen or pores, so a deposited film may be denser or lighter. This composition may crystallise or unmix when it is really melted. In tests r²SCAN-D3 lowered the potential's resting cells by 20 to 75 meV/atom, so the potential's structures are approximate.", "check_against_measurements": "None of these values has been checked against measurements.", "atoms_in_the_cell": {"As": 6, "Ge": 11, "S": 48, "Se": 14}, "shows_crystalline_order": false, "formation_energy_ev_per_atom": -0.115, "r2scan_gap_ev": 1.957, "r2scan_gap_without_tail_states_ev": 2.389, "hse06_gap_ev": 2.642, "hse06_gap_without_tail_states_ev": 3.093, "relaxation": {"converged": true, "steps": 25, "energy_change_ev": -2.172, "largest_force_left_ev_per_angstrom": 0.041}, "structure_from_the_learned_potential": {"cubic_cell_side_angstrom": 13.27, "positions_angstrom": {"As": [[8.2, 1.631, 7.049], [1.696, 2.24, 4.622], [3.196, 6.787, 5.759], [12.488, 1.153, 8.534], [5.109, 11.662, 2.412], [7.383, 6.833, 0.956]], "Ge": [[1.965, 5.631, 10.593], [8.554, 4.719, 5.924], [6.34, 13.196, 10.354], [9.573, 13.019, 9.581], [3.575, 9.967, 4.921], [7.461, 10.378, 8.911], [7.507, 7.541, 10.833], [4.643, 6.43, 12.378], [8.381, 7.563, 7.468], [1.853, 3.173, 7.983], [12.785, 1.923, 2.44]], "S": [[12.803, 7.725, 2.029], [11.566, 0.294, 10.41], [9.244, 7.143, 9.48], [9.534, 13.083, 7.329], [4.478, 1.179, 10.405], [12.404, 10.622, 5.427], [12.99, 1.023, 0.393], [13.016, 11.059, 0.522], [10.242, 9.834, 2.926], [2.657, 10.011, 6.947], [1.279, 7.057, 2.816], [6.304, 1.893, 0.299], [3.556, 4.778, 0.178], [9.897, 3.028, 6.446], [6.325, 6.663, 7.254], [6.372, 5.635, 11.189], [7.946, 12.281, 13.164], [10.67, 2.512, 2.904], [7.78, 7.708, 3.055], [0.252, 0.572, 4.039], [12.253, 11.053, 7.423], [3.624, 1.955, 7.306], [12.921, 7.797, 9.534], [6.923, 4.681, 7.479], [0.437, 3.263, 6.244], [3.223, 8.153, 7.604], [6.189, 12.133, 8.393], [0.818, 2.248, 9.723], [8.214, 9.696, 6.925], [4.912, 2.423, 8.852], [7.536, 4.55, 3.929], [4.425, 8.013, 4.318], [6.224, 11.814, 12.163], [8.14, 1.239, 10.44], [1.992, 10.691, 3.51], [5.34, 7.804, 0.71], [11.739, 12.687, 0.609], [7.547, 0.549, 1.205], [4.363, 1.183, 0.489], [2.521, 5.24, 8.467], [2.499, 3.885, 11.917], [3.149, 7.457, 11.105], [9.732, 6.599, 5.986], [6.056, 8.981, 9.951], [7.579, 1.093, 4.911], [11.38, 6.301, 2.499], [8.18, 9.678, 2.793], [3.178, 10.527, 1.851]], "Se": [[0.587, 12.515, 7.838], [11.919, 9.775, 12.344], [11.497, 5.161, 0.582], [0.406, 9.421, 10.808], [0.939, 7.285, 4.987], [12.91, 6.051, 10.889], [6.257, 2.783, 4.358], [8.602, 8.35, 12.784], [9.303, 10.795, 10.313], [10.018, 3.388, 0.985], [5.307, 11.532, 4.808], [10.48, 11.341, 4.553], [1.079, 3.646, 2.737], [4.08, 0.598, 2.564]]}}, "structure_relaxed_by_dft": {"cubic_cell_side_angstrom": 13.27, "positions_angstrom": {"As": [[8.256, 1.381, 6.755], [1.621, 2.009, 4.672], [2.801, 6.834, 5.917], [12.469, 1.208, 8.284], [4.992, 11.793, 2.295], [7.365, 6.871, 1.2]], "Ge": [[2.07, 5.638, 10.615], [8.692, 4.573, 6.031], [6.322, 13.13, 10.365], [9.623, 13.032, 9.461], [3.155, 10.073, 4.772], [7.497, 10.294, 8.99], [7.597, 7.466, 11.027], [4.7, 6.43, 12.535], [8.321, 7.408, 7.604], [1.968, 3.157, 7.909], [12.819, 1.865, 2.337]], "S": [[0.041, 7.175, 2.561], [11.578, 0.446, 10.237], [9.248, 7.029, 9.612], [9.646, 12.934, 7.226], [4.491, 1.129, 10.477], [12.24, 10.446, 5.264], [13.086, 0.987, 0.292], [12.619, 11.024, 0.695], [9.902, 10.399, 2.531], [2.526, 10.045, 6.931], [0.074, 6.012, 4.295], [6.261, 2.087, 0.307], [3.501, 4.875, 0.31], [9.99, 2.863, 6.532], [6.347, 6.417, 7.295], [6.468, 5.575, 11.446], [8.082, 12.519, 13.119], [10.785, 2.66, 2.752], [7.851, 7.865, 3.201], [13.16, 0.63, 4.159], [12.264, 10.957, 7.207], [3.777, 1.93, 7.301], [13.084, 8.189, 9.472], [7.054, 4.503, 7.56], [0.581, 3.385, 6.194], [3.488, 8.319, 7.5], [6.119, 11.953, 8.473], [0.857, 2.148, 9.551], [8.089, 9.513, 6.99], [4.941, 2.405, 8.925], [7.95, 4.374, 3.93], [3.501, 7.968, 4.11], [6.408, 11.823, 12.229], [8.097, 1.206, 10.23], [1.758, 10.993, 3.276], [5.329, 7.848, 0.841], [11.613, 12.832, 0.371], [7.473, 0.758, 1.212], [4.315, 1.266, 0.455], [2.807, 5.116, 8.564], [2.607, 3.917, 11.987], [3.264, 7.43, 11.171], [9.805, 6.487, 6.216], [6.163, 8.904, 10.11], [7.972, 0.846, 4.557], [11.468, 6.982, 1.731], [7.944, 9.893, 3.018], [3.103, 10.606, 1.774]], "Se": [[0.55, 12.528, 7.608], [12.088, 9.73, 12.333], [11.684, 5.236, 0.33], [0.577, 9.832, 10.66], [0.421, 7.341, 6.006], [13.06, 6.287, 10.646], [6.663, 2.587, 4.217], [8.712, 8.219, 12.991], [9.419, 10.827, 10.261], [10.11, 3.617, 0.877], [5.082, 11.446, 4.663], [10.745, 11.726, 4.037], [1.354, 3.348, 2.668], [4.048, 0.726, 2.554]]}}, "run_times": ["a learned potential's quench at 0.5 K/ps in LAMMPS, 4 melts to a run, 4 runs (398 to 401 atoms): 4,049 to 5,259 s each on 4 vCPUs (AMD EPYC, Intel Xeon).", "a learned potential's quench of 6 small cells in LAMMPS (79 atoms): 228 s on 4 vCPUs (AMD EPYC).", "r²SCAN-D3 relaxation, 6 runs (79 to 81 atoms): 134 to 504 s each on 16 vCPUs (AMD EPYC, Intel Xeon).", "r²SCAN-D3 single point, 6 runs (79 to 81 atoms): 6 to 13 s each on 16 vCPUs (AMD EPYC, Intel Xeon).", "HSE06 single point, 5 runs (79 to 81 atoms): 17 to 33 s each on 16 vCPUs (AMD EPYC, Intel Xeon).", "HSE06 single point (81 atoms): 470 s on 16 vCPUs (Intel Xeon)."]}